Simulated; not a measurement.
{"formula": "Fr3Hg2F7", "space_group": "I4/mmm", "property": "band gap", "method": {"name": "HSE06, without phonons or spin–orbit coupling, but for the values that name the coupling", "program": "dft", "known_error": "In our tests on 150 semiconductors to which it gave 1 to 4 eV, HSE06 missed the measured gap by 0.3 eV on average, and was up to about 1 eV too narrow in ionic ones."}, "notes": ["HSE06's band edges were sought on its k-mesh, at points where the ground state's bands lie at or near their edges, and where its own levels pointed to a narrower gap. So a place that symmetry doesn't fix is usually taken from those bands, and is only rough.", "The change that spin–orbit coupling makes to the gap is from HSE06 made self-consistent with it.", "In our tests on 16 gaps under 4 eV, HSE06 with the coupling was 0.2 eV narrower than measured on average, and it can be 1 eV narrower in an ionic crystal.", "Coordinates of k are in the reciprocal axes of the conventional cell.", "The remaining notes are on the crystal's structure and ground state.", "Nearly all the compounds of Fr from which the hull is built are copies of like elements' compounds, so a missing competing phase is likelier than usual."], "structure": {"cell": {"a": 4.649, "c": 24.07}, "sites": [["Fr", "2a", 0, 0, 0], ["Fr", "4e", 0, 0, 0.1842], ["Hg", "4e", 0, 0, 0.4047], ["F", "2b", 0, 0, 0.5], ["F", "4e", 0, 0, 0.3112], ["F", "8g", 0, 0.5, 0.0946]], "relaxed_in": "r²SCAN", "starting_structure": "a guess, made by putting other elements into another crystal's structure, with its cell estimated from like compounds, by learned potentials and a fit to DFT's volumes"}, "values": {"band_gap_eV": 3.0, "gap_type": "indirect", "valence_top_at": "zone-boundary point k = (0.5, 0.5, 0.5)", "conduction_bottom_at": "Γ", "least_direct_gap_eV": 4.65, "least_direct_gap_at": "near k = (0.16, 0, 0)", "band_gap_with_spin_orbit_eV": 2.89, "least_direct_gap_with_spin_orbit_eV": 4.41}, "ground_state": {"method": "r²SCAN", "program": "dft", "energy_above_hull_meV_per_atom": 0, "band_gap_eV": 1.83, "band_gap_with_spin_orbit_eV": 1.71, "magnetic_order": "none"}, "run_times": {"this_property": ["HSE06 single point with band energies (12 atoms, 49 k-points, bands at 6 k-points): 19 s on 32 vCPUs (AMD EPYC).", "HSE06 single point with band energies (12 atoms, 25 k-points, bands at 3 k-points): 14 s on 16 vCPUs (AMD EPYC).", "HSE06+SOC single point with band energies (12 atoms, 25 k-points, bands at 3 k-points): 10 min on 32 vCPUs (AMD EPYC).", "Together these used 5.6 vCPU-hours."]}}